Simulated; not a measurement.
{"step": "Si–H → bare Si + H on a nearby anion", "site": "a dangling bond on Si, backed by three Si (a centre of the Pb family)", "place": "1.1 Å into the Si from interface 1, Si(001) under SiO₂", "stack": "SiO₂ on Si(001) (model 2)", "series": ["the step X–H → bare X + H on a nearby anion (X is the site's own atom), at the dangling bonds in a stack of SiO₂ on Si(001) (model 2)"], "model": "The clean cell has 257 atoms and is 12.2 × 12.2 Å in the plane. It repeats 18 Å of Si and 12 Å of amorphous SiO₂, with no vacuum. In the plane the Si has r²SCAN's lattice constant (a = 5.444 Å). The film is one small, fully bonded network of about 2.2 g/cm³, which stands in for the glass. The channel's atoms with one, two and three bonds to O number 5, 4 and 3 at interface 1, and 3, 4 and 5 at interface 2. The cell is one of 48 networks that were annealed by switching bonds under a model of springs, with six H atoms on chosen sorts of site. The learned potential PET-MAD relaxed the lowest, and r²SCAN chose among eight for a low energy, a clean gap, a small field in the channel and a usual density. The cell was aged until 47 anneals and pushes with PET-MAD proposed nothing that r²SCAN put 0.01 eV lower. r²SCAN then relaxed its atoms and its period. A real interface has many local structures, and this is only one.", "method": "Plane-wave PAW DFT, with waves that fade out about a cutoff of 510 eV and end at 561, the one k-point (¼, ¼, ¼) and 0.01 eV of Gaussian smearing. A model of springs sketched routes for this step, with its possible partners and the sides from which they meet. PET-MAD and another learned potential followed those, and proposed 4 routes. The meta-GGA r²SCAN took a single point at each one's top, and relaxed the ends of each, with all atoms free in a fixed lattice.", "no_result": "No barrier could be calculated, as no route that was tried had both two stable ends and a converged band.", "each_route_in_r²SCAN": ["Its end relaxed to the start's bonds, or most of the way.", "Its end relaxed to the start's bonds, or most of the way.", "Its end relaxed to the start's bonds, or most of the way.", "Its end relaxed to the start's bonds, or most of the way."], "what_one_route's_ends_relaxed_to_in_r²SCAN": {"start": [{"atom": "H258", "bonds_angstrom": {"Si123": 1.485}}, {"atom": "Si123", "bonds_angstrom": {"H258": 1.485, "Si113": 2.357, "Si112": 2.377, "Si131": 2.414}, "bond_angles_degrees": [104.9, 106.0, 106.2, 109.4, 113.8, 116.0]}, {"atom": "O220", "bonds_angstrom": {"Si162": 1.613, "Si146": 1.626}, "bond_angles_degrees": [144.5]}], "end": [{"atom": "H258", "bonds_angstrom": {"Si123": 1.485}}, {"atom": "Si123", "bonds_angstrom": {"H258": 1.485, "Si113": 2.357, "Si112": 2.377, "Si131": 2.415}, "bond_angles_degrees": [104.9, 106.1, 106.2, 109.4, 113.7, 116.1]}, {"atom": "O220", "bonds_angstrom": {"Si162": 1.614, "Si146": 1.626}, "bond_angles_degrees": [144.5]}]}, "run_times": ["r²SCAN relaxation (257 atoms): 65 s on 16 vCPUs (AMD EPYC).", "r²SCAN single point with a search for lower states in the DFT code (257 atoms): 113 s on 16 vCPUs (AMD EPYC).", "sketches of the reaction's routes from a model of springs: 3 s on 2 vCPUs (AMD EPYC).", "searches for saddles and their ends with a learned potential, and not DFT (257 atoms): 20 s on one shared H100.", "r²SCAN single point, 4 runs (257 atoms): 47 to 78 s each on 16 vCPUs (AMD EPYC, AMD EPYC 9755, Intel Xeon, Intel Xeon 6975P-C).", "r²SCAN relaxation of a reaction's end in the DFT code, 8 runs (257 atoms): 81 to 235 s each on 16 vCPUs (AMD EPYC, Intel Xeon, Intel Xeon 6975P-C).", "search of the reaction's routes with the learned potential PET-MAD (257 atoms): 799 s on 16 vCPUs (AMD EPYC)."]}